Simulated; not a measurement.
{"material": "P-4m2 InGaAs₂(100) [zincblende (110)] on P4/nmm AgLaOS(102)", "family": "junctions of semiconductors and insulators", "design": {"substrate": "AgLaOS", "film": "InGaAs2", "fit": 1}, "method": "One abrupt interface between two stoichiometric slabs in vacuum, at 0 K, with the film strained to the substrate. Indices are on the axes of each space group's standard setting. Each crystal was relaxed beforehand in r²SCAN+rVV10 in VASP. The learned potential PET-MAD ranked its faces and endings, and with D3 chose the arrangement, and but for magnetic metals and some other magnets set the film's thinning and inner displacements and each slab's far face, which DFT holds as they are. r²SCAN+rVV10 in our DFT code (PAW, 480 eV, dipole correction) relaxed up to 6 Å on each side of the interface, and the same atoms of each slab alone, for up to three pairs of endings. The values are those of the pair with the highest work of separation less the cost of its two cuts, which is the potential's less what the bare slabs gain in DFT. Band edges are those of the unstrained bulk crystals in HSE06, plus any spin–orbit shift from r²SCAN in VASP, lined up by the atoms' potentials in each slab's middle, and followed to the interface along any field there.", "check_against_measurements": {"summary": "The valence offsets were compared with published measurements on 103 pairs, whatever face was measured, and the conduction offsets on 40, many of them derived from measured gaps. They were 0.91 and 0.93 eV off (root mean square). Half of the valence offsets were within 0.38 eV, but 19 missed by over 1 eV, and the worst by 3.9 eV. Sorted afterwards, those with a face that is said to be made neutral by a partly filled plane, or with a warning of a field, did no better than predicting no change, and those with a gap of over 6 eV were about 1.2 eV off. The work and the dipole are unchecked. About a fifth of the library was added after this comparison: most of its magnets, ordered alloys and semimetals, every crystal of over 24 atoms, and those with Pr, Nd or a noble gas.", "properties": {"valence offset": {"bar": "missed, with a mean error in a change of 0.92 eV, against a bar of 0.35 and 1.76 for predicting no change", "least_change_taken_as_resolved": "0.95 eV"}, "conduction offset": {"bar": "missed, with a mean error in a change of 0.70 eV, against a bar of 0.35 and 1.42 for predicting no change", "least_change_taken_as_resolved": "0.95 eV"}}}, "warnings": ["Under this face, InGaAs₂'s ordered cell has planes with unlike shares of In and Ga, where a random alloy's are alike. So its bare levels and the values belong to this ordering and ending, and needn't be the alloy's.", "InGaAs₂ is a small ordered cell, which stands for a crystal whose mixed atoms are usually disordered. Its gap and band edges may differ from a random one's by a few tenths of an eV.", "Nothing tests how far the two crystals would react in time, or whether this interface could be grown. Other faces, endings or oxygen contents can give very different values."], "substrate": {"formula": "AgLaOS", "space_group": "P4/nmm", "lattice_lengths_A": [4.052, 4.052, 9.009], "face": "(102)", "cells_in_the_ending": 1, "outer_planes_before_relaxing": "AgO, S at 0.3 Å, La₂ at 0.8 Å, S at 1.2 Å", "on_the_relaxed_bare_face": "each element's outermost atom lies at a depth of 0.0 Å for O, 0.3 Å for S, 0.3 Å for Ag and 0.7 Å for La", "hse06_gap_eV": 2.39, "r2scan_rvv10_gap_without_spin_orbit_coupling_eV": 1.77, "spin_orbit_coupling_included": true, "bare_ionisation_energy_eV": 5.26, "bare_electron_affinity_eV": 2.87}, "film": {"formula": "InGaAs2", "space_group": "P-4m2", "lattice_lengths_A": [4.129, 4.129, 5.929], "face": "(100)", "cells_in_the_ending": 1, "outer_planes_before_relaxing": "InAs, GaAs at 2.1 Å", "on_the_relaxed_bare_face": "each element's outermost atom lies at a depth of 0.0 Å for As, 0.7 Å for In and 2.2 Å for Ga", "note": "The lattice lengths are the unstrained crystal's, and the bare levels the strained film's.", "hse06_gap_eV": 0.56, "r2scan_rvv10_gap_without_spin_orbit_coupling_eV": 0.33, "spin_orbit_coupling_included": true, "bare_ionisation_energy_eV": 4.96, "bare_electron_affinity_eV": 4.4}, "fit": "2 cells of InGaAs₂(100) on 1 of AgLaOS(102), with [010] along [010], in 49.1 Å² and 96 atoms; the film is strained by +2.2% and −1.8% in the plane and −0.4% along its normal", "values": {"valence_offset_eV": 1.22, "conduction_offset_eV": -0.61, "work_of_separation_J_per_m2": 0.79, "shortest_distance_across_A": 2.23, "interface_dipole_eV": 0.92, "alignment": "straddling (type I), with the lower conduction edge in InGaAs₂ and the higher valence edge in InGaAs₂"}, "standard_errors": {"work_of_separation_J_per_m2": 0.01, "valence_offset_eV": 0.2, "conduction_offset_eV": 0.2, "interface_dipole_eV": 0.08, "shortest_distance_across_A": 0.15}, "definitions": {"valence_offset_eV": "The film's valence edge less the substrate's.", "conduction_offset_eV": "The film's conduction edge less the substrate's.", "work_of_separation_J_per_m2": "The energy to part the interface into two relaxed slabs, with the film still strained.", "shortest_distance_across_A": "The shortest distance between an atom of the substrate and one of the film.", "interface_dipole_eV": "How far joining raises the film's levels against the substrate's, from where a common vacuum level puts them.", "standard_errors": "Rough allowances for tied endings, a field in a slab, charge in r²SCAN's bands or a semimetal's gap on the k-mesh. They aren't statistical, and leave out the method's own error."}, "search": ["the learned potential PET-MAD, with D3's dispersion, relaxed 32 placings of 2 pairs of endings, and has a work of separation of 0.76 J/m² for this one", "AgLaOS ends, before relaxing and in one cell of its face, in AgO, S at 0.3 Å, La₂ at 0.8 Å, S at 1.2 Å", "InGaAs₂ ends, before relaxing and in one cell of its face, in InAs, GaAs at 2.1 Å", "InGaAs₂'s indices are on its ordered cell's axes, and its (100) is the (110) face of its parent zincblende"], "other_endings": ["in the same DFT with InGaAs₂ ending in GaAs, InAs at 2.1 Å, which ranks 0.01 J/m² behind: valence offset +0.83 eV, conduction offset −1.01 eV, dipole +0.76 eV and work of separation 0.78 J/m², with a bare ionisation energy of 5.19 eV for InGaAs₂ and Ga–O nearest across (its joined cell's furthest atom, of Ga, moved 0.69 Å)", "another pair of endings ties with the first, in this ranking or in the potential's alone, so its values could have come first"], "bonding": "shortest distance across 2.23 Å (In–O, the film's atom first); contacts within 1.17 times their covalent radii and 0.7 Å of both atoms' shortest: In–O 2.0 per nm² at 2.23 Å, In–S 2.0 per nm² at 2.85 Å, In–Ag 2.0 per nm² at 2.99 Å, As–La 6.1 per nm² at 3.32–3.37 Å", "structure": {"cell_A": [[4.052, 0.0, 0.0], [0.0, 12.118, 0.0], [0.0, 0.0, 56.0]], "symbols": "Ag O S La La S Ag O Ag O S La La S Ag O Ag O S La La S Ag O Ag O S La La S Ag O Ag O S La La S Ag O Ag O S La La S Ag O Ga As In As Ga As In As Ga As In As Ga As In As Ga As In As Ga As In As Ga As In As Ga As In As Ga As In As Ga As In As Ga As In As Ga As In As", "substrate_atoms": 48, "positions_from_the_learned_potential_A": [[0.0, 10.71, 7.57], [0.0, 4.63, 7.28], [0.0, 1.23, 7.54], [4.05, 6.86, 8.01], [2.02, 3.72, 8.01], [2.03, 9.27, 8.13], [2.03, 0.14, 8.72], [2.03, 5.94, 8.76], [4.05, 1.32, 10.23], [0.0, 7.31, 10.27], [0.0, 3.93, 10.57], [4.05, 9.61, 10.9], [2.03, 6.4, 11.11], [2.03, 12.06, 11.39], [2.02, 2.6, 11.75], [2.03, 8.68, 11.72], [0.0, 3.99, 13.23], [0.0, 10.05, 13.23], [0.0, 6.64, 13.57], [0.0, 0.2, 13.91], [2.03, 9.13, 14.05], [2.03, 2.7, 14.39], [2.03, 5.34, 14.74], [2.03, 11.4, 14.74], [0.0, 6.7, 16.24], [0.0, 0.64, 16.24], [0.0, 9.35, 16.59], [0.0, 2.91, 16.92], [2.03, 11.84, 17.07], [2.03, 5.41, 17.4], [2.03, 8.05, 17.75], [2.03, 1.99, 17.75], [4.05, 9.3, 19.28], [4.05, 3.37, 19.25], [0.0, 12.06, 19.5], [4.05, 5.62, 19.95], [2.03, 2.41, 20.05], [2.02, 8.11, 20.57], [2.03, 10.8, 20.57], [2.03, 4.7, 20.75], [4.05, 12.03, 22.19], [4.05, 6.05, 22.35], [4.05, 2.57, 22.59], [0.0, 8.24, 23.17], [2.02, 4.99, 23.05], [2.03, 10.84, 23.24], [2.03, 1.39, 23.63], [2.03, 7.28, 24.06], [0.0, 8.71, 47.95], [2.03, 7.59, 48.72], [2.04, 6.11, 46.51], [0.01, 10.51, 46.31], [0.01, 9.09, 44.28], [2.03, 7.67, 44.35], [2.03, 6.08, 42.26], [0.0, 10.49, 42.26], [0.0, 9.1, 40.2], [2.03, 7.69, 40.2], [2.03, 6.08, 38.15], [0.0, 10.49, 38.15], [0.0, 9.1, 36.09], [2.03, 7.69, 36.09], [2.03, 6.08, 34.03], [0.0, 10.49, 34.03], [0.0, 9.1, 31.98], [2.03, 7.69, 31.98], [2.03, 5.94, 30.0], [4.05, 10.65, 30.05], [0.0, 9.14, 28.19], [2.03, 7.78, 28.2], [2.03, 6.35, 26.1], [0.0, 9.98, 25.96], [0.0, 2.65, 47.95], [2.03, 1.53, 48.72], [2.04, 0.05, 46.51], [0.01, 4.45, 46.31], [0.01, 3.03, 44.28], [2.03, 1.61, 44.35], [2.03, 0.02, 42.26], [0.0, 4.43, 42.26], [0.0, 3.04, 40.2], [2.03, 1.64, 40.2], [2.03, 0.02, 38.15], [0.0, 4.43, 38.15], [0.0, 3.04, 36.09], [2.03, 1.64, 36.09], [2.03, 0.02, 34.03], [0.0, 4.43, 34.03], [0.0, 3.04, 31.98], [2.03, 1.64, 31.98], [2.02, 0.17, 29.8], [0.01, 4.3, 29.85], [0.01, 3.1, 27.6], [2.03, 1.62, 27.51], [2.03, 11.53, 25.93], [0.0, 4.69, 25.71]], "relaxed_positions_A": [[0.0, 10.71, 7.57], [0.0, 4.63, 7.28], [0.0, 1.23, 7.54], [4.05, 6.86, 8.01], [2.02, 3.72, 8.01], [2.03, 9.27, 8.13], [2.03, 0.14, 8.72], [2.03, 5.94, 8.76], [4.05, 1.32, 10.23], [0.0, 7.31, 10.27], [0.0, 3.93, 10.57], [4.05, 9.61, 10.9], [2.03, 6.4, 11.11], [2.03, 12.06, 11.39], [2.02, 2.6, 11.75], [2.03, 8.68, 11.72], [0.0, 3.99, 13.23], [0.0, 10.05, 13.23], [0.0, 6.64, 13.57], [0.0, 0.2, 13.91], [2.03, 9.13, 14.05], [2.03, 2.7, 14.39], [2.03, 5.34, 14.74], [2.03, 11.4, 14.74], [0.0, 6.7, 16.24], [0.0, 0.64, 16.24], [0.0, 9.35, 16.59], [0.0, 2.91, 16.92], [2.03, 11.84, 17.07], [2.03, 5.41, 17.4], [2.03, 8.05, 17.75], [2.03, 1.99, 17.75], [4.05, 9.3, 19.29], [4.05, 3.35, 19.25], [0.0, 12.03, 19.49], [4.05, 5.6, 19.96], [2.03, 2.38, 20.06], [2.03, 8.08, 20.55], [2.03, 10.75, 20.61], [2.03, 4.68, 20.77], [4.05, 12.0, 22.18], [4.05, 6.03, 22.36], [4.05, 2.53, 22.61], [0.0, 8.22, 23.18], [2.03, 4.96, 23.06], [2.03, 10.79, 23.24], [2.03, 1.33, 23.64], [2.03, 7.27, 24.08], [0.0, 8.74, 47.98], [2.03, 7.62, 48.76], [2.03, 6.13, 46.55], [0.01, 10.53, 46.35], [0.0, 9.11, 44.32], [2.03, 7.69, 44.38], [2.03, 6.1, 42.29], [0.0, 10.51, 42.29], [0.0, 9.13, 40.24], [2.03, 7.72, 40.24], [2.03, 6.1, 38.18], [0.0, 10.51, 38.18], [0.0, 9.13, 36.13], [2.03, 7.72, 36.12], [2.03, 6.1, 34.07], [0.0, 10.51, 34.07], [0.0, 9.13, 32.01], [2.03, 7.72, 32.01], [2.03, 5.97, 30.03], [4.05, 10.67, 30.08], [0.0, 9.17, 28.19], [2.03, 7.8, 28.21], [2.03, 6.36, 26.11], [0.0, 10.03, 25.97], [0.0, 2.68, 47.98], [2.03, 1.56, 48.76], [2.03, 0.07, 46.55], [0.01, 4.48, 46.35], [0.0, 3.05, 44.32], [2.03, 1.63, 44.38], [2.03, 0.04, 42.29], [0.0, 4.46, 42.29], [0.0, 3.07, 40.24], [2.03, 1.66, 40.24], [2.03, 0.04, 38.18], [0.0, 4.46, 38.18], [0.0, 3.07, 36.13], [2.03, 1.66, 36.12], [2.03, 0.04, 34.07], [0.0, 4.46, 34.07], [0.0, 3.07, 32.01], [2.03, 1.66, 32.01], [2.03, 0.19, 29.83], [0.0, 4.33, 29.89], [0.0, 3.14, 27.65], [2.03, 1.67, 27.56], [2.03, 11.59, 25.98], [0.0, 4.7, 25.74]], "largest_force_eV_per_A": 0.049}, "run_times": ["structure search with the learned potential PET-MAD and D3 (96 atoms): 216 s on 16 vCPUs (AMD EPYC).", "r²SCAN+rVV10 potentials and edges of a bulk crystal in our DFT code, 2 runs (4 to 8 atoms): 6 to 13 s each on 16 vCPUs (AMD EPYC, Intel Xeon).", "HSE06 band edges of a bulk crystal in our DFT code, 2 runs (4 to 8 atoms): 7 to 17 s each on 16 vCPUs (AMD EPYC, Intel Xeon).", "r²SCAN+rVV10 relaxation of a slab in our DFT code, 5 runs (48 to 96 atoms): 40 to 439 s each on 16 vCPUs (AMD EPYC, Intel Xeon).", "r²SCAN+rVV10 single point of a slab in our DFT code, 5 runs (48 to 96 atoms): 47 to 102 s each on 16 vCPUs (AMD EPYC, Intel Xeon)."]}